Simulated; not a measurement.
{"material": "Fm-3m MnO(100) on I-42m Cu₂HgSiTe₄(001)", "family": "junctions of semiconductors and insulators", "design": {"substrate": "Cu2HgSiTe4", "film": "MnO", "fit": 1}, "method": "One abrupt interface between two stoichiometric slabs in vacuum, at 0 K, with the film strained to the substrate. Indices are on the axes of each space group's standard setting. Each crystal was relaxed beforehand in r²SCAN+rVV10 in VASP. The learned potential PET-MAD ranked its faces and endings, and with D3 chose the arrangement, and but for magnetic metals and some other magnets set the film's thinning and inner displacements and each slab's far face, which DFT holds as they are. r²SCAN+rVV10 in our DFT code (PAW, 480 eV, dipole correction) relaxed up to 6 Å on each side of the interface, and the same atoms of each slab alone, for up to three pairs of endings. The values are those of the pair with the highest work of separation less the cost of its two cuts, which is the potential's less what the bare slabs gain in DFT. Band edges are those of the unstrained bulk crystals in HSE06, plus any spin–orbit shift from r²SCAN in VASP, lined up by the atoms' potentials in each slab's middle, and followed to the interface along any field there.", "check_against_measurements": {"summary": "The valence offsets were compared with published measurements on 103 pairs, whatever face was measured, and the conduction offsets on 40, many of them derived from measured gaps. They were 0.91 and 0.93 eV off (root mean square). Half of the valence offsets were within 0.38 eV, but 19 missed by over 1 eV, and the worst by 3.9 eV. Sorted afterwards, those with a face that is said to be made neutral by a partly filled plane, or with a warning of a field, did no better than predicting no change, and those with a gap of over 6 eV were about 1.2 eV off. The work and the dipole are unchecked. About a fifth of the library was added after this comparison: most of its magnets, ordered alloys and semimetals, every crystal of over 24 atoms, and those with Pr, Nd or a noble gas.", "properties": {"valence offset": {"bar": "missed, with a mean error in a change of 0.92 eV, against a bar of 0.35 and 1.76 for predicting no change", "least_change_taken_as_resolved": "0.95 eV"}, "conduction offset": {"bar": "missed, with a mean error in a change of 0.70 eV, against a bar of 0.35 and 1.42 for predicting no change", "least_change_taken_as_resolved": "0.95 eV"}}}, "warnings": ["Spin–orbit coupling may close or invert Cu₂HgSiTe₄'s gap, which these edges don't allow for, so they may be out by a few tenths of an eV.", "HSE06 can miss a magnet's gap by over 1 eV. It makes those of iron(III)'s and chromium(III)'s oxides too wide, and those of manganese(II)'s compounds too narrow.", "Nothing tests how far the two crystals would react in time, or whether this interface could be grown. Other faces, endings or oxygen contents can give very different values."], "caution": "Some of these results are doubtful; see the notes after them.", "substrate": {"formula": "Cu2HgSiTe4", "space_group": "I-42m", "lattice_lengths_A": [6.121, 6.121, 11.793], "face": "(001)", "cells_in_the_ending": 1, "outer_planes_before_relaxing": "Cu, Te₂ at 1.4 Å, HgSi at 2.9 Å (the cut goes through a plane of Cu₂, and leaves it partly filled, with Cu)", "on_the_relaxed_bare_face": "each element's outermost atom lies at a depth of 0.0 Å for Cu, 0.0 Å for Te, 1.6 Å for Hg and 1.7 Å for Si", "hse06_gap_eV": 0.69, "r2scan_rvv10_gap_without_spin_orbit_coupling_eV": 0.3, "spin_orbit_coupling_included": true, "bare_ionisation_energy_eV": 4.79, "bare_electron_affinity_eV": 4.1}, "film": {"formula": "MnO", "space_group": "Fm-3m", "lattice_lengths_A": [4.399, 4.399, 4.399], "face": "(100)", "cells_in_the_ending": 1, "outer_planes_before_relaxing": "Mn₂O₂, Mn₂O₂ at 2.2 Å", "on_the_relaxed_bare_face": "each element's outermost atom lies at a depth of 0.0 Å for O and 0.0 Å for Mn", "space_group_note": "The group is that without the spins. The cell was relaxed in a magnetic order of lower symmetry.", "note": "The lattice lengths are the unstrained crystal's, and the bare levels the strained film's.", "hse06_gap_eV": 3.01, "r2scan_rvv10_gap_without_spin_orbit_coupling_eV": 1.68, "spin_orbit_coupling_included": false, "bare_ionisation_energy_eV": 5.03, "bare_electron_affinity_eV": 2.02}, "fit": "2 cells of MnO(100) on 1 of Cu₂HgSiTe₄(001), with [01-1] along [100], in 37.5 Å² and 104 atoms; the film is strained by −0.6% and −2.6% in the plane and +1.7% along its normal", "values": {"valence_offset_eV": -0.91, "conduction_offset_eV": 1.4, "work_of_separation_J_per_m2": 0.68, "shortest_distance_across_A": 2.04, "interface_dipole_eV": -0.67, "alignment": "straddling (type I), with the lower conduction edge in Cu₂HgSiTe₄ and the higher valence edge in Cu₂HgSiTe₄"}, "standard_errors": {}, "definitions": {"valence_offset_eV": "The film's valence edge less the substrate's.", "conduction_offset_eV": "The film's conduction edge less the substrate's.", "work_of_separation_J_per_m2": "The energy to part the interface into two relaxed slabs, with the film still strained.", "shortest_distance_across_A": "The shortest distance between an atom of the substrate and one of the film.", "interface_dipole_eV": "How far joining raises the film's levels against the substrate's, from where a common vacuum level puts them."}, "search": ["the learned potential PET-MAD, with D3's dispersion, relaxed 32 placings, and has a work of separation of 0.56 J/m² for this one", "Cu₂HgSiTe₄ ends, before relaxing and in one cell of its face, in Cu, Te₂ at 1.4 Å, HgSi at 2.9 Å (the cut goes through a plane of Cu₂, and leaves it partly filled, with Cu)", "MnO ends, before relaxing and in one cell of its face, in Mn₂O₂, Mn₂O₂ at 2.2 Å", "the potential has no spin, and was given Mg in place of Mn", "in the search, magnetic MnO kept its bulk's structure throughout"], "other_endings": [], "bonding": "shortest distance across 2.04 Å (O–Cu, the film's atom first); contacts within 1.17 times their covalent radii and 0.7 Å of both atoms' shortest: O–Cu 2.7 per nm² at 2.04 Å, Mn–Te 5.3 per nm² at 3.03 Å", "magnetism": ["bulk MnO is antiferromagnetic, with 4.4 µB on Mn, which came lowest from 3 collinear starts in VASP's r²SCAN before it was relaxed, by 50 meV for each magnetic atom; longer and non-collinear orders weren't tried, and the real crystal's may differ", "in our DFT code's spheres, which differ from VASP's, its magnetic atoms nearest the interface have 4.1 µB on Mn, against 4.1 µB on Mn at the bare face; inside the slab they have 4.1 µB on Mn", "MnO's cells are counted as magnetic ones, and its slab's moments needn't cancel", "with spins started as in the bulk, the joined cell has 0.0 µB, and its parts 0.0"], "moments_of_the_structures_atoms_bohr_magnetons": [-0.0, 0.0, 0.0, -0.0, 0.0, 0.0, -0.0, 0.0, 0.0, 0.0, 0.0, 0.0, 0.0, -0.0, 0.0, 0.0, 0.0, 0.0, 0.0, 0.0, -0.0, 0.0, -0.0, 0.0, -0.0, 0.0, -0.0, -0.0, 0.0, -0.0, 0.0, 0.0, 4.12, 0.04, -4.12, -0.04, 4.12, -0.01, -4.12, 0.01, 4.12, 0.0, -4.12, -0.0, 4.12, -0.0, -4.12, 0.0, 4.12, -0.0, -4.12, -0.0, 4.12, 0.0, -4.12, 0.0, 4.12, 0.0, -4.12, 0.0, 4.11, 0.0, -4.11, -0.01, 4.06, -0.04, -4.07, 0.03, 4.12, 0.04, -4.12, -0.04, 4.12, -0.01, -4.12, 0.01, 4.12, 0.0, -4.12, -0.0, 4.12, -0.0, -4.12, 0.0, 4.12, 0.0, -4.12, 0.0, 4.12, -0.0, -4.12, -0.0, 4.12, -0.0, -4.12, 0.0, 4.11, 0.01, -4.12, -0.0, 4.06, -0.04, -4.08, 0.03], "structure": {"cell_A": [[6.121, 0.0, 0.0], [0.0, 6.121, 0.0], [0.0, 0.0, 56.0]], "symbols": "Cu Te Te Hg Si Te Te Cu Cu Te Te Hg Si Te Te Cu Cu Te Te Hg Si Te Te Cu Cu Te Te Hg Si Te Te Cu Mn O Mn O Mn O Mn O Mn O Mn O Mn O Mn O Mn O Mn O Mn O Mn O Mn O Mn O Mn O Mn O Mn O Mn O Mn O Mn O Mn O Mn O Mn O Mn O Mn O Mn O Mn O Mn O Mn O Mn O Mn O Mn O Mn O Mn O Mn O Mn O", "substrate_atoms": 32, "positions_from_the_learned_potential_A": [[3.06, 0.05, 7.06], [1.2, 4.62, 7.09], [4.97, 1.53, 7.09], [3.05, 3.05, 8.59], [6.12, 6.12, 8.75], [4.69, 4.71, 10.31], [1.43, 1.41, 10.31], [6.12, 3.06, 11.66], [3.06, 6.12, 11.66], [4.46, 1.66, 13.01], [1.66, 4.46, 13.01], [0.0, 0.0, 14.61], [3.06, 3.06, 14.61], [1.66, 1.66, 16.2], [4.46, 4.46, 16.2], [3.06, 0.0, 17.55], [0.0, 3.06, 17.55], [1.4, 4.72, 18.91], [4.72, 1.4, 18.91], [3.06, 3.06, 20.5], [0.0, 0.0, 20.5], [4.72, 4.72, 22.1], [1.4, 1.4, 22.1], [6.12, 3.06, 23.45], [3.06, 6.12, 23.45], [4.47, 1.66, 24.8], [1.66, 4.46, 24.8], [6.12, 6.11, 26.42], [3.06, 3.05, 26.39], [1.78, 1.54, 27.97], [4.35, 4.55, 27.97], [0.01, 3.05, 28.92], [5.1, 4.58, 48.94], [3.57, 3.05, 48.94], [2.04, 4.58, 48.94], [0.51, 3.05, 48.94], [3.51, 3.05, 46.7], [1.98, 4.58, 46.7], [0.45, 3.05, 46.7], [5.04, 4.58, 46.7], [1.92, 4.58, 44.47], [0.39, 3.05, 44.47], [4.98, 4.58, 44.47], [3.45, 3.05, 44.47], [0.33, 3.05, 42.23], [4.92, 4.58, 42.23], [3.39, 3.05, 42.23], [1.86, 4.58, 42.23], [4.86, 4.58, 39.99], [3.32, 3.05, 39.99], [1.79, 4.58, 39.99], [0.26, 3.05, 39.99], [3.26, 3.05, 37.76], [1.73, 4.58, 37.76], [0.2, 3.05, 37.76], [4.79, 4.58, 37.76], [1.67, 4.58, 35.52], [0.14, 3.05, 35.52], [4.73, 4.58, 35.52], [3.2, 3.05, 35.52], [0.08, 3.05, 33.28], [4.67, 4.58, 33.28], [3.14, 3.05, 33.28], [1.61, 4.58, 33.28], [4.61, 4.58, 31.05], [3.08, 3.05, 31.05], [1.54, 4.58, 31.05], [0.01, 3.05, 31.05], [5.1, 1.52, 48.94], [3.57, 6.11, 48.94], [2.04, 1.52, 48.94], [0.51, 6.11, 48.94], [3.51, 6.11, 46.7], [1.98, 1.52, 46.7], [0.45, 6.11, 46.7], [5.04, 1.52, 46.7], [1.92, 1.52, 44.47], [0.39, 6.11, 44.47], [4.98, 1.52, 44.47], [3.45, 6.11, 44.47], [0.33, 6.11, 42.23], [4.92, 1.52, 42.23], [3.39, 6.11, 42.23], [1.86, 1.52, 42.23], [4.86, 1.52, 39.99], [3.32, 6.11, 39.99], [1.79, 1.52, 39.99], [0.26, 6.11, 39.99], [3.26, 6.11, 37.76], [1.73, 1.52, 37.76], [0.2, 6.11, 37.76], [4.79, 1.52, 37.76], [1.67, 1.52, 35.52], [0.14, 6.11, 35.52], [4.73, 1.52, 35.52], [3.2, 6.11, 35.52], [0.08, 6.11, 33.28], [4.67, 1.52, 33.28], [3.14, 6.11, 33.28], [1.61, 1.52, 33.28], [4.61, 1.52, 31.05], [3.08, 6.11, 31.05], [1.54, 1.52, 31.05], [0.01, 6.11, 31.05]], "relaxed_positions_A": [[3.06, 0.05, 7.06], [1.2, 4.62, 7.09], [4.97, 1.53, 7.09], [3.05, 3.05, 8.59], [6.12, 6.12, 8.75], [4.69, 4.71, 10.31], [1.43, 1.41, 10.31], [6.12, 3.06, 11.66], [3.06, 6.12, 11.66], [4.46, 1.66, 13.01], [1.66, 4.46, 13.01], [0.0, 0.0, 14.61], [3.06, 3.06, 14.61], [1.66, 1.66, 16.2], [4.46, 4.46, 16.2], [3.06, 0.0, 17.55], [0.0, 3.06, 17.55], [1.4, 4.72, 18.91], [4.72, 1.4, 18.91], [3.06, 3.06, 20.5], [0.0, 0.0, 20.5], [4.72, 4.72, 22.1], [1.4, 1.4, 22.1], [6.12, 3.06, 23.45], [3.06, 6.12, 23.45], [4.48, 1.65, 24.8], [1.65, 4.46, 24.8], [6.12, 6.11, 26.41], [3.06, 3.05, 26.39], [1.77, 1.56, 27.99], [4.37, 4.54, 27.99], [0.01, 3.05, 28.97], [5.11, 4.58, 48.93], [3.58, 3.05, 48.93], [2.05, 4.58, 48.93], [0.52, 3.05, 48.93], [3.51, 3.05, 46.69], [1.98, 4.58, 46.69], [0.45, 3.05, 46.69], [5.04, 4.58, 46.69], [1.92, 4.58, 44.45], [0.39, 3.05, 44.45], [4.98, 4.58, 44.45], [3.45, 3.05, 44.45], [0.33, 3.05, 42.22], [4.92, 4.58, 42.22], [3.39, 3.05, 42.22], [1.86, 4.58, 42.22], [4.86, 4.58, 39.98], [3.33, 3.05, 39.98], [1.8, 4.58, 39.98], [0.27, 3.05, 39.98], [3.26, 3.05, 37.75], [1.73, 4.58, 37.75], [0.2, 3.05, 37.75], [4.79, 4.58, 37.75], [1.67, 4.58, 35.51], [0.14, 3.05, 35.51], [4.73, 4.58, 35.5], [3.2, 3.05, 35.51], [0.08, 3.05, 33.28], [4.68, 4.57, 33.28], [3.14, 3.05, 33.26], [1.59, 4.57, 33.26], [4.57, 4.6, 31.02], [3.08, 3.05, 31.11], [1.57, 4.6, 31.06], [0.02, 3.05, 31.01], [5.11, 1.52, 48.93], [3.58, 6.11, 48.93], [2.05, 1.52, 48.93], [0.52, 6.11, 48.93], [3.51, 6.11, 46.69], [1.98, 1.52, 46.69], [0.45, 6.11, 46.69], [5.04, 1.52, 46.69], [1.92, 1.52, 44.45], [0.39, 6.11, 44.45], [4.98, 1.52, 44.45], [3.45, 6.11, 44.45], [0.33, 6.11, 42.22], [4.92, 1.52, 42.22], [3.39, 6.11, 42.22], [1.86, 1.52, 42.22], [4.86, 1.52, 39.98], [3.33, 6.11, 39.98], [1.8, 1.52, 39.98], [0.27, 6.11, 39.98], [3.26, 6.11, 37.75], [1.73, 1.52, 37.75], [0.2, 6.11, 37.75], [4.79, 1.52, 37.75], [1.67, 1.52, 35.51], [0.14, 6.11, 35.51], [4.73, 1.52, 35.51], [3.2, 6.11, 35.51], [0.08, 6.11, 33.25], [4.68, 1.52, 33.26], [3.14, 6.11, 33.28], [1.6, 1.52, 33.28], [4.57, 1.5, 31.05], [3.08, 6.11, 31.11], [1.56, 1.5, 31.02], [0.02, 6.11, 31.06]], "largest_force_eV_per_A": 0.059}, "notes_on_the_results": {"known_limit": "Our DFT code often warns that a k-mesh, which is shifted off Γ, lacks the crystal's symmetry. For 107 bulk crystals with that warning, the HSE06 gaps were within 0.1 eV of VASP's. Its effect on the slabs is untested. ", "warnings": ["Cu₂HgSiTe₄'s bare levels, and so the dipole, are those of its partly filled plane, and may be far from a real surface's. So may the line-up, where the crystals hardly bond.", "Alone, the slab of Cu₂HgSiTe₄ has rearranged, moving an atom of Cu by 1.3 Å. Its bare levels are that slab's, and the work is measured against it."]}, "run_times": ["structure search with the learned potential PET-MAD and D3 (104 atoms): 120 s on 16 vCPUs (Intel Xeon).", "r²SCAN+rVV10 potentials and edges of a bulk crystal in our DFT code, 2 runs (4 to 8 atoms): 5 to 10 s each on 16 vCPUs (AMD EPYC).", "HSE06 band edges of a bulk crystal in our DFT code, 2 runs (4 to 8 atoms): 9 to 24 s each on 16 vCPUs (AMD EPYC).", "r²SCAN+rVV10 relaxation of a slab in our DFT code, 3 runs (32 to 104 atoms): 86 to 1,675 s each on 16 vCPUs (Intel Xeon).", "r²SCAN+rVV10 single point of a slab in our DFT code, 3 runs (32 to 104 atoms): 38 to 520 s each on 16 vCPUs (Intel Xeon)."]}